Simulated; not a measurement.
{"reaction": "ScCl3 + Si2H6 → Sc(SiH3)Cl2 + SiH3Cl", "what": "Silylation in the gas: Cl on Sc changes places with SiH3 on the Si of Si2H6.", "about": "One reaction of two uncharged molecules in the gas. The first is a precursor for atomic layer or chemical vapour deposition, a fragment of one or the product of its earlier exchanges, and the other a co-reactant, etchant, by-product or radical that it may meet. Such reactions run where doses overlap, and are only analogues of those on a surface. The reaction was listed by rule, so the same pair may react faster in another way, and its molecules may never have been made. Each is taken as a monomer, though some, such as BH3 and many of Al's, dimerise. Formulas show which atoms are joined, and no multiple bonds.", "method": {"program": "PySCF 2.15.1, in Gaussian basis sets with density fitting. Elements beyond Kr have scalar-relativistic core potentials, and lighter ones no relativity.", "search": "The learned potential OrbMol-v2 searched each molecule's shapes, conformers and spins. It sought the path from random guesses with the bonds half made, and by drawing the free molecules together, and followed each saddle down on both sides. Isomers of one complex are taken to interconvert freely.", "structures": "The lowest few forms of each molecule and the lowest path's saddles were relaxed in ωB97X-D3(BJ), in def2-TZVP with def2-SVP on C and H. So were that path's intermediates, and the reactants' complex and the deepest one where the potential binds them by over 34 kJ/mol, in one whole spin. That functional also gave the harmonic vibrations (by finite differences), the dipoles, the Mayer bond orders and the Hirshfeld charges, whose free atoms are spherical, spin-restricted Hartree–Fock ones.", "energies": "Single points on those structures in def2-TZVPD, with no counterpoise correction. ωB97M-V is the main method, and each molecule has the spin that is lowest in it. Open shells are unrestricted, and so is a singlet saddle, pair's complex or molecule with a partly filled d shell, where ωB97X-D3(BJ) finds that lower. Those states were tested for stability only in that functional, from which the others start. The d⁰ molecules of Cr, Ru and Os were tested too, unless a doubt says otherwise, but are taken as open shells only where all four functionals prefer that by 8 kJ/mol or more, since exact exchange favours it. Other singlet molecules are restricted and untested. r²SCAN has no exact exchange, and usually puts barriers too low. Spin–orbit coupling is left out, but for the levels of free O, OH and halogen atoms, which are from separate first-order PBE0 runs in our DFT code.", "CCSD(T)": "On restricted Hartree–Fock orbitals with a frozen core, in def2-TZVPP, plus MP2's change on going to def2-QZVPP. It isn't extrapolated to a complete basis. Transition metals' outer s and p shells, and the d shells of Ga to Br and In to I, are correlated in these valence bases with no counterpoise correction, which overbinds their saddles and complexes (by up to 26 kJ/mol, or 39%, in a few tests in MP2).", "thermal_terms": "Ideal gases at 1 bar, of rigid rotors with unscaled harmonic vibrations, each in one conformer. The entropy of modes under about 100 cm⁻¹ is damped by Grimme's formula. All the methods share these terms.", "rates": "Transition-state theory from the free reactants over each saddle, with Eckart's tunnelling. That is in series with their meeting, as hard spheres 5 Å across, and with the products' parting, by detailed balance with such a meeting (or for a single product, with its falling apart at kT/h). They're forward rates, in the limit of high pressure, with any complex in a steady state. An error of 10 kJ/mol changes one eightfold at 300 °C. The shared entropies' error can be tenfold too, and isn't in the spread."}, "known_errors": ["Against measurements on small molecules, ωB97M-V missed three of our five marks. Its reaction enthalpies are off by 7 kJ/mol on average (8%) in 27 cases with no transition metal, which passed, and by 20 (24%) in 14 with one, which missed. Its 16 rates of abstraction are off threefold on average, which passed. Its 12 other rates are off twentyfold, and their changes between like cases by 106%, which missed. The worst are its only two of transition metals: Ti(NMe2)4 with NH3 is ten million times too slow, for no known reason, and Fe(CO)4 with H2, which changes spin, 20,000 times too fast. Its 20 activation energies are off by 7 kJ/mol (42%), which missed. In that order CCSD(T), which lacks that Ti case, is off by 6%, 16%, elevenfold, eightfold and 21%. Four more cases have no calculated rate. Nearly all the rates are of silanes and germanes, and none is of Mo, W, Ru, Rh or Ir, nor of an exchange between centres, a silylation, an addition to an oxo or a transfer of O.", "In 47 random cases with a rate, most of them small, a separate search from other random starts gave one over ten times higher in 1 (2%), by 300,000 times, and over ten times lower in 2.", "DFT refines only the potential's lowest saddle for a stage, unless that fails. "], "molecules": {"ScCl3": {"spin": "singlet", "reacting_bonds": ["Sc–Cl 2.27 Å, order 1.09"], "charges_e": ["Sc +0.70"], "dipole_D": 0.01, "symmetry_number": 6}, "Si2H6": {"spin": "singlet", "reacting_bonds": ["Si–Si 2.33 Å, order 0.95"], "charges_e": ["Si +0.20"], "dipole_D": 0.0, "symmetry_number": 6}, "Sc(SiH3)Cl2": {"spin": "singlet", "reacting_bonds": ["Sc–Si 2.68 Å, order 0.94"], "charges_e": ["Sc +0.65"], "dipole_D": 0.46, "symmetry_number": 2}, "SiH3Cl": {"spin": "singlet", "reacting_bonds": ["Si–Cl 2.05 Å, order 1.13"], "charges_e": ["Si +0.34"], "dipole_D": 1.34, "symmetry_number": 3}}, "of_which_zero_point_kJ_mol": -1.2, "reaction_entropy_at_298_K_J_mol_K": 22.4, "paths": [{"whole_spin": "singlet", "tries": 240, "path": "The lowest found. A lower one may exist.", "stages": [{"saddle_between": "the reactants' complex and the products' complex, by descents in DFT", "imaginary_mode_cm-1": "213i", "enthalpy_over_the_free_reactants_at_298_K_kJ_mol": {"ωB97M-V": 94.1, "PW6B95-D3(BJ)": 84.5, "PBE0-D3(BJ)": 82.0, "r²SCAN-D4": 86.1, "CCSD(T)": 96.4, "range": "14.4 kJ/mol, 16% of their mean size", "signs": "agree"}, "of_which_zero_point_kJ_mol": 4.7, "entropy_at_298_K_J_mol_K": -159.8, "parting": ["Sc–Cl 2.45 Å, order 0.54", "Si–Si 2.67 Å, order 0.50"], "forming": ["Sc–Si 2.59 Å, order 0.63", "Si–Cl 2.25 Å, order 0.72"], "other_bonds_between_the_two": ["Sc–Si 3.18 Å, order 0.16", "Sc–H 2.19 Å, order 0.21"], "charge_on_the_first_reactants_atoms_e": -0.1, "structure_Å": "Sc 0.00 0.00 0.00; Cl 0.06 -0.08 -2.28; Cl -2.24 0.57 0.83; Cl 1.44 1.25 1.25; Si -2.73 -1.58 0.38; H -4.17 -1.20 0.49; H -2.49 -1.89 -1.04; H -2.66 -2.75 1.31; Si -0.24 -2.43 0.88; H -0.38 -3.67 0.09; H -0.08 -2.74 2.32; H 1.12 -1.82 0.45"}], "lowest_complexes_found": [{"what": "the reactants' complex", "enthalpy_over_the_free_reactants_at_298_K_kJ_mol": {"ωB97M-V": -47.0, "PW6B95-D3(BJ)": -51.0, "PBE0-D3(BJ)": -48.9, "r²SCAN-D4": -45.7, "range": "5.3 kJ/mol, 11% of their mean size", "signs": "agree"}, "entropy_at_298_K_J_mol_K": -139.7, "parting": ["Sc–Cl 2.29 Å, order 1.03", "Si–Si 2.34 Å, order 0.91"], "forming": ["Sc–Si 3.16 Å, order 0.20", "Si–Cl 3.51 Å, order 0.03"], "other_bonds_between_the_two": ["Sc–H 2.05 Å, order 0.25"], "charge_on_the_first_reactants_atoms_e": -0.17}]}], "rates": {"°C": [100, 200, 300, 400], "log10_rate_constant_cm3_per_molecule_and_s": {"ωB97M-V": [-28.0, -25.1, -23.2, -21.8], "PW6B95-D3(BJ)": [-27.1, -24.1, -22.3, -21.1], "PBE0-D3(BJ)": [-27.2, -23.9, -22.1, -20.9], "r²SCAN-D4": [-28.1, -24.4, -22.5, -21.2], "CCSD(T)": [-28.4, -25.3, -23.4, -22.0], "range": [1.3, 1.4, 1.3, 1.1]}, "ωB97M-V_log10_chance_per_collision": [-18.5, -15.7, -13.8, -12.4], "ωB97M-V_limited_at_300_°C_by": "a saddle", "ωB97M-V_tunnelling_factor_at_the_highest_saddle": [1.0, 1.0, 1.0, 1.0]}, "run_times": ["search over shapes, conformers and spins, with the learned potential OrbMol-v2, 4 runs (4 to 8 atoms): 12 to 16 s each on 4 vCPUs (AMD EPYC, Intel Xeon).", "ωB97X-D3(BJ) relaxations and vibrations, and single points in four functionals, in PySCF, 2 runs (4 to 7 atoms): 77 to 144 s each on 8 vCPUs (AMD EPYC).", "ωB97X-D3(BJ) relaxations and vibrations, and single points in four functionals, in PySCF, 2 runs (5 to 8 atoms): 37 to 60 s each on 4 vCPUs (AMD EPYC).", "search for a reaction's path, with the learned potential OrbMol-v2, 2 runs (12 atoms): 252 to 689 s each on 16 vCPUs (AMD EPYC).", "ωB97X-D3(BJ) saddle search and vibrations, and single points in four functionals, in PySCF (12 atoms): 1,458 s on 8 vCPUs (AMD EPYC).", "ωB97X-D3(BJ) relaxation of a complex, its vibrations, and single points in four functionals, in PySCF (12 atoms): 861 s on 8 vCPUs (AMD EPYC).", "CCSD(T) in a triple-zeta basis, and MP2 in that and a quadruple-zeta one, in PySCF (12 atoms): 1,951 s on 16 vCPUs (Intel Xeon).", "CCSD(T) in a triple-zeta basis, and MP2 in that and a quadruple-zeta one, in PySCF, 2 runs (4 to 7 atoms): 182 to 333 s each on 8 vCPUs (AMD EPYC).", "CCSD(T) in a triple-zeta basis, and MP2 in that and a quadruple-zeta one, in PySCF, 2 runs (5 to 8 atoms): 24 to 59 s each on 4 vCPUs (AMD EPYC)."]}